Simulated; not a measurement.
{"material": "Fm-3m NbN(100) on I-42m Cu₂CdGeTe₄(001)", "family": "metals on semiconductors and insulators", "design": {"substrate": "Cu2CdGeTe4", "film": "NbN", "fit": 1}, "method": "One abrupt interface between two stoichiometric slabs in vacuum, at 0 K, with the film strained to the substrate. Indices are on the axes of each space group's standard setting. Each crystal was relaxed beforehand in r²SCAN+rVV10 in VASP. The learned potential PET-MAD ranked its faces and endings, and with D3 chose the arrangement, and but for magnetic metals and some other magnets set the film's thinning and inner displacements and each slab's far face, which DFT holds as they are. r²SCAN+rVV10 in our DFT code (PAW, 480 eV, dipole correction) relaxed up to 6 Å on each side of the interface, and the same atoms of each slab alone, for up to three pairs of endings. The values are those of the pair with the highest work of separation less the cost of its two cuts, which is the potential's less what the bare slabs gain in DFT. Band edges are those of the unstrained bulk crystals in HSE06, plus any spin–orbit shift from r²SCAN in VASP, lined up by the atoms' potentials in each slab's middle, and followed to the interface along any field there.", "check_against_measurements": {"summary": "The barriers were compared with published measurements on 249 pairs, whatever face was measured and with a pair's two barriers related by its measured gap, and were 0.45 eV off for electrons and 0.53 for holes (root mean square), with the largest misses on wide gaps. Their differences between two substrates under one metal beat predicting none, though for electrons only narrowly without the gaps of over 5 eV, but those between two metals on one substrate didn't: they were 0.44 eV off against 0.38, though 70% of those measured at 0.2 eV or more had the right sign. The works were compared with those of 62 pairs, mostly from liquid drops on ceramics or glass and then raised by 28% (the median by which the solid metals' calculated surface energies exceed their liquids' measured surface tensions), and were 0.76 J/m² too high on average, most of all on nitrides, SiC and diamond, and their differences were worse than predicting none (1.04 against 0.54 J/m²). The dipole is unchecked. Where two metals' barriers were calculated to differ by 0.65 eV or more, the measured difference was typically a third of that, so a ranking of metals is the calculation's, and may not hold in real contacts. The 25 electron barriers that were calculated at 0.6 eV or less, with 1.5 eV or more for holes, were 0.5 eV too low on average. About a fifth of the library was added after this comparison: most of its magnets, ordered alloys and semimetals, every crystal of over 24 atoms, and those with Pr, Nd or a noble gas. Eleven electron barriers with those metals, seven of them Cr's, were then 0.77 eV off, or 0.43 without Cr on BN, which was 2.2 eV too low. Three more were stopped unfinished.", "properties": {"electron barrier": {"bar": "missed, with an error in a change of substrate of 0.63 eV, against a bar of 0.40 and 1.31 for predicting no change", "least_change_taken_as_resolved": "0.65 eV"}, "hole barrier": {"bar": "missed, with an error in a change of substrate of 0.80 eV, against a bar of 0.40 and 1.71 for predicting no change", "least_change_taken_as_resolved": "0.8 eV"}}, "failed": {"a barrier's change between two metals on one substrate": "an error of 0.44 eV, against a bar of 0.40 and 0.38 for predicting no change", "work of separation": "an error in a change of 1.04 J/m², against a bar of 0.45 and 0.54 for predicting no change"}}, "warnings": ["Spin–orbit coupling may close or invert Cu₂CdGeTe₄'s gap, which these edges don't allow for, so they may be out by a few tenths of an eV.", "Nothing tests how far the two crystals would react in time, or whether this interface could be grown. Other faces, endings or oxygen contents can give very different values."], "caution": "Some of these results are doubtful; see the notes after them.", "substrate": {"formula": "Cu2CdGeTe4", "space_group": "I-42m", "lattice_lengths_A": [6.153, 6.153, 11.938], "face": "(001)", "cells_in_the_ending": 1, "outer_planes_before_relaxing": "Cu, Te₂ at 1.3 Å, CdGe at 3.0 Å (the cut goes through a plane of Cu₂, and leaves it partly filled, with Cu)", "on_the_relaxed_bare_face": "each element's outermost atom lies at a depth of 0.0 Å for Cu, 0.1 Å for Te, 1.6 Å for Cd and 1.8 Å for Ge", "hse06_gap_eV": 0.53, "r2scan_rvv10_gap_without_spin_orbit_coupling_eV": 0.16, "spin_orbit_coupling_included": true, "bare_ionisation_energy_eV": 4.84, "bare_electron_affinity_eV": 4.32}, "film": {"formula": "NbN", "space_group": "Fm-3m", "lattice_lengths_A": [4.404, 4.404, 4.404], "face": "(100)", "cells_in_the_ending": 1, "outer_planes_before_relaxing": "NbN, NbN at 2.2 Å", "on_the_relaxed_bare_face": "each element's outermost atom lies at a depth of 0.0 Å for N and 0.3 Å for Nb", "note": "The lattice lengths are the unstrained crystal's, and the bare levels the strained film's.", "bare_work_function_eV": 3.19}, "fit": "4 cells of NbN(100) on 1 of Cu₂CdGeTe₄(001), with [01-1] along [100], in 37.9 Å² and 80 atoms; the film is strained by −1.2% and −1.2% in the plane and +0.7% along its normal", "values": {"electron_barrier_eV": 0.03, "hole_barrier_eV": 0.5, "work_of_separation_J_per_m2": 0.94, "shortest_distance_across_A": 1.98, "interface_dipole_eV": -1.15}, "standard_errors": {"electron_barrier_eV": 0.2, "hole_barrier_eV": 0.2, "interface_dipole_eV": 0.2}, "definitions": {"electron_barrier_eV": "The substrate's conduction edge less the Fermi level.", "hole_barrier_eV": "The Fermi level less the substrate's valence edge.", "work_of_separation_J_per_m2": "The energy to part the interface into two relaxed slabs, with the film still strained.", "shortest_distance_across_A": "The shortest distance between an atom of the substrate and one of the film.", "interface_dipole_eV": "How far joining raises the film's levels against the substrate's, from where a common vacuum level puts them.", "standard_errors": "Rough allowances for tied endings, a field in a slab, charge in r²SCAN's bands or a semimetal's gap on the k-mesh. They aren't statistical, and leave out the method's own error."}, "search": ["the learned potential PET-MAD, with D3's dispersion, relaxed 32 placings, and has a work of separation of 1.02 J/m² for this one", "Cu₂CdGeTe₄ ends, before relaxing and in one cell of its face, in Cu, Te₂ at 1.3 Å, CdGe at 3.0 Å (the cut goes through a plane of Cu₂, and leaves it partly filled, with Cu)", "NbN ends, before relaxing and in one cell of its face, in NbN, NbN at 2.2 Å"], "other_endings": [], "bonding": "shortest distance across 1.98 Å (N–Cu, the film's atom first); contacts within 1.17 times their covalent radii and 0.7 Å of both atoms' shortest: N–Cu 2.6 per nm² at 1.98 Å, Nb–Te 5.3 per nm² at 3.05 Å", "structure": {"cell_A": [[6.153, 0.0, 0.0], [0.0, 6.153, 0.0], [0.0, 0.0, 50.4]], "symbols": "Cu Te Te Cd Ge Te Te Cu Cu Te Te Cd Ge Te Te Cu Cu Te Te Cd Ge Te Te Cu Cu Te Te Cd Ge Te Te Cu Nb N Nb N Nb N Nb N Nb N Nb N Nb N Nb N Nb N Nb N Nb N Nb N Nb N Nb N Nb N Nb N Nb N Nb N Nb N Nb N Nb N Nb N Nb N Nb N", "substrate_atoms": 32, "positions_from_the_learned_potential_A": [[3.08, 0.03, 7.47], [1.26, 4.59, 7.51], [4.93, 1.58, 7.51], [3.07, 3.07, 9.09], [6.15, 6.15, 9.2], [4.67, 4.69, 10.81], [1.47, 1.46, 10.81], [0.0, 3.08, 12.14], [3.08, 0.0, 12.14], [4.53, 1.63, 13.49], [1.63, 4.53, 13.49], [0.0, 0.0, 15.13], [3.08, 3.08, 15.13], [1.63, 1.63, 16.77], [4.53, 4.53, 16.77], [3.08, 0.0, 18.11], [0.0, 3.08, 18.11], [1.45, 4.7, 19.45], [4.7, 1.45, 19.45], [3.08, 3.08, 21.1], [0.0, 0.0, 21.1], [4.7, 4.7, 22.74], [1.45, 1.45, 22.74], [0.0, 3.08, 24.08], [3.08, 0.0, 24.08], [4.53, 1.63, 25.42], [1.63, 4.51, 25.43], [6.14, 6.15, 27.0], [3.07, 3.06, 27.11], [1.73, 1.4, 28.73], [4.48, 4.65, 28.73], [0.02, 3.01, 29.6], [3.15, 6.01, 42.64], [1.61, 1.4, 42.93], [1.6, 1.4, 40.72], [3.14, 6.02, 40.51], [3.14, 6.02, 38.34], [1.6, 1.4, 38.34], [1.42, 1.43, 36.23], [3.13, 0.06, 36.05], [3.12, 0.02, 33.78], [1.44, 1.42, 33.97], [1.55, 1.53, 31.74], [3.05, 6.12, 31.59], [0.07, 6.01, 42.64], [4.69, 1.4, 42.93], [4.68, 1.4, 40.72], [0.07, 6.02, 40.51], [0.07, 6.02, 38.34], [4.68, 1.4, 38.34], [4.67, 1.6, 36.24], [6.03, 6.05, 36.05], [6.06, 6.04, 33.76], [4.67, 1.57, 33.97], [4.57, 1.48, 31.82], [6.14, 6.13, 31.58], [3.15, 2.94, 42.64], [1.61, 4.48, 42.93], [1.6, 4.48, 40.72], [3.14, 2.94, 40.51], [3.14, 2.94, 38.34], [1.6, 4.48, 38.34], [1.59, 4.68, 36.24], [2.96, 2.97, 36.05], [2.98, 2.97, 33.77], [1.59, 4.65, 33.98], [1.53, 4.6, 31.82], [3.07, 3.06, 31.6], [0.07, 2.94, 42.64], [4.69, 4.48, 42.93], [4.68, 4.48, 40.72], [0.07, 2.94, 40.51], [0.07, 2.94, 38.34], [4.68, 4.48, 38.34], [4.5, 4.51, 36.23], [0.05, 3.14, 36.04], [0.05, 3.1, 33.77], [4.52, 4.5, 33.98], [4.57, 4.61, 31.75], [6.12, 3.05, 31.58]], "relaxed_positions_A": [[3.08, 0.03, 7.47], [1.26, 4.59, 7.51], [4.93, 1.58, 7.51], [3.07, 3.07, 9.09], [6.15, 6.15, 9.2], [4.67, 4.69, 10.81], [1.47, 1.46, 10.81], [0.0, 3.08, 12.14], [3.08, 0.0, 12.14], [4.53, 1.63, 13.49], [1.63, 4.53, 13.49], [0.0, 0.0, 15.13], [3.08, 3.08, 15.13], [1.63, 1.63, 16.77], [4.53, 4.53, 16.77], [3.08, 0.0, 18.11], [0.0, 3.08, 18.11], [1.45, 4.7, 19.45], [4.7, 1.45, 19.45], [3.08, 3.08, 21.1], [0.0, 0.0, 21.1], [4.7, 4.7, 22.74], [1.45, 1.45, 22.74], [0.0, 3.08, 24.08], [3.08, 0.0, 24.08], [4.52, 1.64, 25.42], [1.63, 4.52, 25.41], [6.16, 6.17, 26.98], [3.08, 3.08, 27.14], [1.72, 1.41, 28.75], [4.53, 4.68, 28.75], [0.02, 3.01, 29.62], [3.05, 6.11, 42.69], [1.52, 1.5, 42.97], [1.51, 1.5, 40.76], [3.05, 6.11, 40.56], [3.05, 6.11, 38.39], [1.51, 1.5, 38.39], [1.42, 1.41, 36.25], [3.12, 0.03, 36.11], [3.11, 0.02, 33.84], [1.44, 1.42, 34.0], [1.55, 1.51, 31.79], [3.03, 6.1, 31.6], [-0.02, 6.11, 42.69], [4.59, 1.5, 42.97], [4.58, 1.5, 40.76], [-0.03, 6.11, 40.56], [-0.03, 6.11, 38.39], [4.58, 1.5, 38.39], [4.67, 1.57, 36.26], [6.05, 6.03, 36.1], [6.06, 6.03, 33.83], [4.65, 1.56, 33.98], [4.56, 1.44, 31.87], [6.13, 6.12, 31.6], [3.05, 3.03, 42.69], [1.52, 4.57, 42.97], [1.51, 4.58, 40.76], [3.05, 3.04, 40.56], [3.05, 3.04, 38.39], [1.51, 4.58, 38.39], [1.59, 4.65, 36.26], [2.97, 2.95, 36.11], [2.97, 2.96, 33.82], [1.57, 4.63, 33.99], [1.51, 4.6, 31.87], [3.06, 3.04, 31.6], [-0.02, 3.03, 42.69], [4.59, 4.57, 42.97], [4.58, 4.58, 40.76], [-0.03, 3.04, 40.56], [-0.03, 3.04, 38.39], [4.58, 4.58, 38.39], [4.51, 4.48, 36.25], [0.05, 3.1, 36.1], [0.04, 3.1, 33.83], [4.52, 4.5, 34.0], [4.56, 4.58, 31.8], [6.11, 3.02, 31.6]], "largest_force_eV_per_A": 0.073}, "notes_on_the_results": {"known_limit": "Against measurements of liquid metals on crystals with a gap, this method's works of separation did worse than predicting no change. They are those of ideal, clean faces, and can be many times the measured ones, above all on diamond, SiC and nitrides. Our DFT code often warns that a k-mesh, which is shifted off Γ, lacks the crystal's symmetry. For 107 bulk crystals with that warning, the HSE06 gaps were within 0.1 eV of VASP's. Its effect on the slabs is untested. ", "warnings": ["Cu₂CdGeTe₄'s bare levels, and so the dipole, are those of its partly filled plane, and may be far from a real surface's. So may the line-up, where the crystals hardly bond.", "The Fermi level has reached r²SCAN's own conduction band, whose carriers hold it back, so the barriers are less sure. The edges are read just behind the relaxed atoms.", "Alone, the slab of Cu₂CdGeTe₄ has rearranged, moving an atom of Cu by 1.3 Å. Its bare levels are that slab's, and the work is measured against it."]}, "run_times": ["structure search with the learned potential PET-MAD and D3 (80 atoms): 181 s on 16 vCPUs (AMD EPYC).", "r²SCAN+rVV10 potentials and edges of a bulk crystal in our DFT code (8 atoms): 7 s on 16 vCPUs (AMD EPYC).", "HSE06 band edges of a bulk crystal in our DFT code (8 atoms): 37 s on 16 vCPUs (AMD EPYC).", "r²SCAN+rVV10 relaxation of a slab in our DFT code, 3 runs (32 to 80 atoms): 77 to 662 s each on 16 vCPUs (AMD EPYC).", "r²SCAN+rVV10 single point of a slab in our DFT code, 3 runs (32 to 80 atoms): 44 to 259 s each on 16 vCPUs (AMD EPYC)."]}